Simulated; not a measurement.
{"formula": "La3PtN", "space_group": "Pnma", "property": "plasma frequency and Fermi velocity", "method": {"name": "r²SCAN", "program": "The DFT code and BoltzTraP2 26.3.1", "known_error": "In our tests on 28 metals, its plasma frequencies missed the measured ones by 13% in the median and were mostly too high, most of all in the magnets Fe and FeSn, at 1.7 and 2.6 times the measured."}, "notes": ["BoltzTraP2 interpolated the bands from 3650 irreducible k-points. The sums over the Fermi surface are at 300 K, without spin–orbit coupling. The plasma frequency is Drude's, unscreened. All electrons are taken to have one mean free path λ, which isn't calculated. Correlations that make electrons heavier are left out."], "values": {"plasma_frequency_eV": 2.32, "rms_fermi_velocity_1e5_m_per_s": 2.42, "resistivity_times_mean_free_path_1e-16_ohm_m2": 23.8, "lowest_plasma_frequency_eV": 2.06, "highest_plasma_frequency_eV": 2.54, "resistivity_times_mean_free_path_along_best_axis_1e-16_ohm_m2": 20.4, "resistivity_times_mean_free_path_along_worst_axis_1e-16_ohm_m2": 29.8}, "structure": {"cell": {"a": 7.208, "b": 9.974, "c": 6.887}, "sites": [["La", "4c", 0.0371, 0.25, 0.0991], ["La", "8d", 0.1929, 0.0521, 0.6931], ["Pt", "4c", 0.4272, 0.25, 0.9686], ["N", "4a", 0, 0, 0]], "relaxed_in": "r²SCAN", "starting_structure": "a guess, made by putting other elements into another crystal's structure, and relaxing or resizing it with learned potentials"}, "ground_state": {"method": "r²SCAN", "program": "dft", "energy_above_hull_meV_per_atom": 0, "magnetic_order": "none"}, "notes_on_the_results": {"notes": ["The plasma frequency is 2.54 eV along b, 2.33 along a and 2.06 along c, with a root mean square of 2.32. On their own k-mesh, these sums have 0.87 states per eV and atom at the Fermi level.", "The resistivity times λ is 20.4 × 10⁻¹⁶ Ω m² along b, 23.2 along a and 29.8 along c, with a harmonic mean of 23.8."]}, "run_times": {"this_property": ["r²SCAN single point with band energies, 16 runs (20 atoms, 96 k-points): from 19 s (bands at 36 k-points) to 1.9 min (bands at 730 k-points) on 16 vCPUs (AMD EPYC), summing to 20 min.", "BoltzTraP2, band interpolation and Boltzmann transport, 5 runs (20 atoms, 10 bands): from 3 s (36 irreducible k-points) to 10 s (1,330 irreducible k-points) on 4 vCPUs (Intel Xeon), summing to 23 s.", "BoltzTraP2, band interpolation and Boltzmann transport (20 atoms, 10 bands, 3,650 irreducible k-points): 45 s on 32 vCPUs (Intel Xeon).", "Together these used 5.8 vCPU-hours."]}}